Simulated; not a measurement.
{"material": "C2/m TaAs₂(10-1) on C2/c Lu₂SiO₅(20-1)", "family": "metals on semiconductors and insulators", "design": {"substrate": "Lu2SiO5", "film": "TaAs2", "fit": 1}, "method": "One abrupt interface between two stoichiometric slabs in vacuum, at 0 K, with the film strained to the substrate. Indices are on the axes of each space group's standard setting. Each crystal was relaxed beforehand in r²SCAN+rVV10 in VASP. The learned potential PET-MAD ranked its faces and endings, and with D3 chose the arrangement, and but for magnetic metals and some other magnets set the film's thinning and inner displacements and each slab's far face, which DFT holds as they are. r²SCAN+rVV10 in our DFT code (PAW, 480 eV, dipole correction) relaxed up to 6 Å on each side of the interface, and the same atoms of each slab alone, for up to three pairs of endings. The values are those of the pair with the highest work of separation less the cost of its two cuts, which is the potential's less what the bare slabs gain in DFT. Band edges are those of the unstrained bulk crystals in HSE06, plus any spin–orbit shift from r²SCAN in VASP, lined up by the atoms' potentials in each slab's middle, and followed to the interface along any field there.", "check_against_measurements": {"summary": "The barriers were compared with published measurements on 249 pairs, whatever face was measured and with a pair's two barriers related by its measured gap, and were 0.45 eV off for electrons and 0.53 for holes (root mean square), with the largest misses on wide gaps. Their differences between two substrates under one metal beat predicting none, though for electrons only narrowly without the gaps of over 5 eV, but those between two metals on one substrate didn't: they were 0.44 eV off against 0.38, though 70% of those measured at 0.2 eV or more had the right sign. The works were compared with those of 62 pairs, mostly from liquid drops on ceramics or glass and then raised by 28% (the median by which the solid metals' calculated surface energies exceed their liquids' measured surface tensions), and were 0.76 J/m² too high on average, most of all on nitrides, SiC and diamond, and their differences were worse than predicting none (1.04 against 0.54 J/m²). The dipole is unchecked. Where two metals' barriers were calculated to differ by 0.65 eV or more, the measured difference was typically a third of that, so a ranking of metals is the calculation's, and may not hold in real contacts. The 25 electron barriers that were calculated at 0.6 eV or less, with 1.5 eV or more for holes, were 0.5 eV too low on average. About a fifth of the library was added after this comparison: most of its magnets, ordered alloys and semimetals, every crystal of over 24 atoms, and those with Pr, Nd or a noble gas. Eleven electron barriers with those metals, seven of them Cr's, were then 0.77 eV off, or 0.43 without Cr on BN, which was 2.2 eV too low. Three more were stopped unfinished.", "properties": {"electron barrier": {"bar": "missed, with an error in a change of substrate of 0.63 eV, against a bar of 0.40 and 1.31 for predicting no change", "least_change_taken_as_resolved": "0.65 eV"}, "hole barrier": {"bar": "missed, with an error in a change of substrate of 0.80 eV, against a bar of 0.40 and 1.71 for predicting no change", "least_change_taken_as_resolved": "0.8 eV"}}, "failed": {"a barrier's change between two metals on one substrate": "an error of 0.44 eV, against a bar of 0.40 and 0.38 for predicting no change", "work of separation": "an error in a change of 1.04 J/m², against a bar of 0.45 and 0.54 for predicting no change"}}, "known_limit": "Against measurements of liquid metals on crystals with a gap, this method's works of separation did worse than predicting no change. They are those of ideal, clean faces, and can be many times the measured ones, above all on diamond, SiC and nitrides. Where our DFT code holds a lanthanide's 4f shell in the core, it uses pslibrary's PAW files with an added f projector. That projector was set by agreement with VASP, so a repeat in VASP isn't wholly independent.", "warnings": ["The 4f electrons of Lu are held in the core, as for a trivalent atom, by pslibrary's PAW files with an added f projector that was set by agreement with VASP.", "Only those faces of Lu₂SiO₅ that have small cells were tried, so it may have one of lower energy.", "Nothing tests how far the two crystals would react in time, or whether this interface could be grown. Other faces, endings or oxygen contents can give very different values."], "caution": "Some of these results are doubtful; see the notes after them.", "substrate": {"formula": "Lu2SiO5", "space_group": "C2/c", "lattice_lengths_A": [14.141, 6.564, 10.09], "face": "(20-1)", "cells_in_the_ending": 1, "outer_planes_before_relaxing": "O, LuO at 1.1 Å, LuSiO at 1.4 Å, O₂ at 1.6 Å", "on_the_relaxed_bare_face": "each element's outermost atom lies at a depth of 0.0 Å for O, 1.0 Å for Lu and 1.1 Å for Si", "hse06_gap_eV": 6.52, "r2scan_rvv10_gap_without_spin_orbit_coupling_eV": 5.37, "spin_orbit_coupling_included": true, "bare_ionisation_energy_eV": 7.61, "bare_electron_affinity_eV": 1.09}, "film": {"formula": "TaAs2", "space_group": "C2/m", "lattice_lengths_A": [9.348, 3.406, 7.78], "face": "(10-1)", "cells_in_the_ending": 1, "outer_planes_before_relaxing": "As, As at 0.6 Å, Ta at 1.2 Å, Ta at 1.7 Å", "on_the_relaxed_bare_face": "each element's outermost atom lies at a depth of 0.0 Å for As and 1.2 Å for Ta", "note": "The lattice lengths are the unstrained crystal's, and the bare levels the strained film's.", "bare_work_function_eV": 4.92}, "fit": "2 cells of TaAs₂(10-1) on 1 of Lu₂SiO₅(20-1), with [010] along [010], in 57.2 Å² and 144 atoms; the film is strained by +0.2% and −3.6% in the plane and +1.1% along its normal", "values": {"electron_barrier_eV": 3.49, "hole_barrier_eV": 3.02, "work_of_separation_J_per_m2": 0.76, "shortest_distance_across_A": 2.27, "interface_dipole_eV": 0.33}, "standard_errors": {}, "definitions": {"electron_barrier_eV": "The substrate's conduction edge less the Fermi level.", "hole_barrier_eV": "The Fermi level less the substrate's valence edge.", "work_of_separation_J_per_m2": "The energy to part the interface into two relaxed slabs, with the film still strained.", "shortest_distance_across_A": "The shortest distance between an atom of the substrate and one of the film.", "interface_dipole_eV": "How far joining raises the film's levels against the substrate's, from where a common vacuum level puts them."}, "search": ["the learned potential PET-MAD, with D3's dispersion, relaxed 32 placings, and has a work of separation of 1.07 J/m² for this one", "Lu₂SiO₅ ends, before relaxing and in one cell of its face, in O, LuO at 1.1 Å, LuSiO at 1.4 Å, O₂ at 1.6 Å", "TaAs₂ ends, before relaxing and in one cell of its face, in As, As at 0.6 Å, Ta at 1.2 Å, Ta at 1.7 Å"], "other_endings": [], "bonding": "shortest distance across 2.27 Å (Ta–O, the film's atom first); contacts within 1.17 times their covalent radii and 0.7 Å of both atoms' shortest: Ta–O 3.5 per nm² at 2.27–2.51 Å, As–Lu 10.5 per nm² at 2.77–3.45 Å", "structure": {"cell_A": [[6.564, 0.0, 0.0], [-3.282, 8.717, 0.0], [0.0, 0.0, 50.4]], "symbols": "O O Lu O Si Lu O O O O Lu Si O Lu O O O O Lu O Si Lu O O O O Lu Si O Lu O O O O Lu O Si Lu O O O O Lu Si O Lu O O O O Lu O Si Lu O O O O Lu Si O Lu O O O O Lu O Si Lu O O O O Lu Si O Lu O O O O Lu O Si Lu O O O O Lu Si O Lu O O As As Ta Ta As As As As Ta Ta As As As As Ta Ta As As As As Ta Ta As As As As Ta Ta As As As As Ta Ta As As As As Ta Ta As As As As Ta Ta As As", "substrate_atoms": 96, "positions_from_the_learned_potential_A": [[3.0, 0.6, 7.68], [0.32, 5.48, 8.23], [-1.73, 4.91, 8.63], [-1.77, 7.11, 8.66], [2.69, 1.71, 8.77], [0.31, 7.59, 8.85], [3.69, 3.02, 8.59], [2.41, 8.33, 9.13], [3.31, 0.99, 10.16], [3.08, 5.72, 9.68], [5.48, 1.73, 9.68], [3.55, 7.3, 9.67], [1.18, 2.22, 9.2], [1.33, 4.48, 9.8], [-0.8, 3.9, 10.2], [0.72, 6.45, 10.81], [-2.45, 7.8, 11.11], [5.95, 1.6, 11.69], [1.68, 1.03, 11.89], [1.41, 3.58, 12.03], [0.56, 6.83, 12.36], [-0.79, 3.77, 12.36], [-0.06, 8.3, 12.62], [3.78, 4.67, 12.48], [-0.43, 5.78, 13.1], [3.25, 2.14, 13.02], [-2.46, 6.75, 13.08], [2.67, 3.66, 13.09], [1.92, 6.9, 13.28], [4.96, 0.75, 13.43], [0.64, 0.2, 13.65], [-0.98, 2.74, 14.25], [2.3, 4.1, 14.6], [3.93, 6.64, 15.2], [1.68, 6.09, 15.42], [1.92, 8.66, 15.57], [-0.61, 3.18, 15.76], [0.82, 0.08, 15.76], [-0.04, 4.7, 15.89], [2.81, 1.01, 15.9], [0.47, 2.16, 16.41], [0.04, 7.19, 16.43], [2.46, 3.09, 16.55], [0.61, 8.71, 16.56], [4.65, 3.23, 16.75], [-1.68, 5.8, 16.9], [2.64, 5.25, 17.11], [-2.3, 7.79, 17.72], [4.26, 0.43, 18.06], [2.64, 2.98, 18.67], [4.88, 2.42, 18.88], [4.65, 4.99, 19.03], [-2.67, 8.23, 19.23], [2.46, 5.13, 19.23], [0.04, 1.03, 19.35], [0.47, 6.07, 19.37], [2.81, 7.21, 19.88], [-0.04, 3.53, 19.89], [0.82, 8.14, 20.02], [-0.61, 5.04, 20.02], [-1.36, 8.29, 20.22], [1.68, 2.14, 20.36], [3.93, 1.58, 20.58], [2.3, 4.13, 21.18], [-0.98, 5.48, 21.53], [0.64, 8.03, 22.13], [-1.6, 7.47, 22.35], [1.92, 1.32, 22.5], [2.69, 4.56, 22.71], [4.14, 1.45, 22.69], [3.24, 6.08, 22.81], [-0.41, 2.42, 22.76], [3.8, 3.54, 23.32], [3.23, 8.64, 23.23], [-0.76, 4.44, 23.42], [0.61, 1.38, 23.49], [1.43, 4.6, 23.76], [1.65, 7.2, 23.94], [-0.64, 6.58, 24.05], [3.97, 0.4, 24.57], [0.81, 1.77, 25.05], [-0.64, 4.29, 25.57], [1.48, 3.84, 25.97], [1.2, 6.32, 26.22], [3.61, 0.82, 26.07], [-1.07, 6.44, 26.07], [3.02, 2.34, 26.26], [3.42, 7.52, 25.78], [-0.71, 8.48, 26.72], [3.48, 5.09, 26.46], [0.55, 0.64, 27.06], [2.71, 6.5, 26.88], [5.03, 1.04, 26.8], [4.83, 3.26, 27.03], [0.34, 2.85, 27.72], [3.24, 7.28, 28.26], [3.52, 4.31, 42.72], [0.24, 8.01, 42.25], [1.88, 6.1, 41.51], [5.16, 3.18, 40.94], [3.52, 1.1, 40.61], [0.24, 4.9, 39.75], [1.88, 7.29, 39.14], [5.16, 2.32, 38.45], [3.52, 0.33, 37.95], [3.52, 6.08, 37.35], [-1.4, 4.09, 36.81], [1.88, 7.84, 36.16], [3.52, 1.51, 35.46], [0.24, 5.27, 34.8], [5.16, 3.28, 34.27], [5.17, 0.31, 33.69], [0.23, 7.04, 33.2], [3.52, 2.05, 32.52], [-1.38, 4.47, 31.83], [1.82, 8.22, 31.12], [0.26, 6.15, 30.74], [0.24, 3.19, 29.89], [5.05, 1.33, 29.58], [1.87, 4.97, 28.95], [0.24, 4.31, 42.72], [3.52, 8.01, 42.25], [-1.4, 6.1, 41.51], [1.88, 3.18, 40.94], [0.23, 1.1, 40.61], [3.52, 4.9, 39.75], [-1.4, 7.29, 39.14], [1.88, 2.32, 38.45], [0.24, 0.33, 37.95], [0.24, 6.08, 37.35], [1.88, 4.09, 36.81], [-1.4, 7.84, 36.16], [0.24, 1.51, 35.46], [3.52, 5.27, 34.8], [1.88, 3.28, 34.27], [1.87, 0.31, 33.67], [3.52, 7.03, 33.11], [0.24, 2.08, 32.45], [1.87, 4.44, 31.84], [-1.36, 8.25, 31.06], [3.48, 6.31, 30.49], [3.55, 3.32, 30.18], [2.04, 1.31, 29.47], [-1.3, 5.22, 28.91]], "relaxed_positions_A": [[3.0, 0.6, 7.68], [0.32, 5.48, 8.23], [-1.73, 4.91, 8.63], [-1.77, 7.11, 8.66], [2.69, 1.71, 8.77], [0.31, 7.59, 8.85], [3.69, 3.02, 8.59], [2.41, 8.33, 9.13], [3.31, 0.99, 10.16], [3.08, 5.72, 9.68], [5.48, 1.73, 9.68], [3.55, 7.3, 9.67], [1.18, 2.22, 9.2], [1.33, 4.48, 9.8], [-0.8, 3.9, 10.2], [0.72, 6.45, 10.81], [-2.45, 7.8, 11.11], [5.95, 1.6, 11.69], [1.68, 1.03, 11.89], [1.41, 3.58, 12.03], [0.56, 6.83, 12.36], [-0.79, 3.77, 12.36], [-0.06, 8.3, 12.62], [3.78, 4.67, 12.48], [-0.43, 5.78, 13.1], [3.25, 2.14, 13.02], [-2.46, 6.75, 13.08], [2.67, 3.66, 13.09], [1.92, 6.9, 13.28], [4.96, 0.75, 13.43], [0.64, 0.2, 13.65], [-0.98, 2.74, 14.25], [2.3, 4.1, 14.6], [3.93, 6.64, 15.2], [1.68, 6.09, 15.42], [1.92, 8.66, 15.57], [-0.61, 3.18, 15.76], [0.82, 0.08, 15.76], [-0.04, 4.7, 15.89], [2.81, 1.01, 15.9], [0.47, 2.16, 16.41], [0.04, 7.19, 16.43], [2.46, 3.09, 16.55], [0.61, 8.71, 16.56], [4.65, 3.23, 16.75], [-1.68, 5.8, 16.9], [2.64, 5.25, 17.11], [-2.3, 7.79, 17.72], [4.26, 0.43, 18.06], [2.64, 2.98, 18.67], [4.88, 2.42, 18.88], [4.65, 4.99, 19.03], [-2.67, 8.23, 19.23], [2.46, 5.13, 19.23], [0.04, 1.03, 19.35], [0.47, 6.07, 19.37], [2.81, 7.21, 19.88], [-0.04, 3.53, 19.89], [0.82, 8.14, 20.02], [-0.61, 5.04, 20.02], [-1.36, 8.29, 20.22], [1.68, 2.14, 20.36], [3.93, 1.58, 20.58], [2.3, 4.13, 21.18], [-0.98, 5.48, 21.53], [0.64, 8.03, 22.13], [-1.6, 7.47, 22.35], [1.92, 1.32, 22.5], [2.7, 4.56, 22.7], [4.13, 1.45, 22.66], [3.24, 6.09, 22.81], [-0.44, 2.42, 22.77], [3.82, 3.54, 23.3], [3.24, 8.62, 23.23], [-0.75, 4.44, 23.39], [0.59, 1.38, 23.48], [1.43, 4.58, 23.75], [1.65, 7.21, 23.89], [-0.63, 6.58, 24.02], [4.0, 0.4, 24.55], [0.81, 1.77, 25.04], [-0.62, 4.31, 25.54], [1.48, 3.82, 25.91], [1.21, 6.31, 26.16], [3.62, 0.82, 26.05], [-1.06, 6.44, 26.01], [3.03, 2.34, 26.24], [3.45, 7.51, 25.73], [-0.71, 8.48, 26.67], [3.47, 5.07, 26.46], [0.55, 0.64, 26.97], [2.71, 6.51, 26.82], [5.05, 1.03, 26.79], [4.86, 3.26, 26.93], [0.33, 2.84, 27.68], [3.21, 7.29, 28.21], [3.49, 4.3, 42.73], [0.21, 8.0, 42.25], [1.85, 6.08, 41.52], [5.13, 3.17, 40.94], [3.49, 1.09, 40.61], [0.21, 4.88, 39.75], [1.85, 7.28, 39.14], [5.13, 2.31, 38.45], [3.49, 0.32, 37.96], [3.49, 6.07, 37.35], [-1.44, 4.08, 36.81], [1.85, 7.83, 36.16], [3.49, 1.5, 35.47], [0.21, 5.26, 34.8], [5.13, 3.27, 34.27], [5.13, 0.29, 33.69], [0.2, 7.03, 33.19], [3.49, 2.06, 32.54], [-1.42, 4.48, 31.84], [1.79, 8.22, 31.13], [0.22, 6.15, 30.7], [0.21, 3.15, 29.92], [4.99, 1.34, 29.6], [1.81, 4.97, 28.96], [0.21, 4.3, 42.73], [3.49, 8.0, 42.25], [-1.43, 6.08, 41.52], [1.84, 3.17, 40.94], [0.2, 1.09, 40.61], [3.49, 4.88, 39.75], [-1.43, 7.28, 39.14], [1.85, 2.31, 38.45], [0.21, 0.32, 37.96], [0.21, 6.07, 37.35], [1.85, 4.08, 36.81], [-1.43, 7.83, 36.16], [0.21, 1.5, 35.47], [3.49, 5.26, 34.8], [1.85, 3.27, 34.27], [1.84, 0.29, 33.68], [3.49, 7.02, 33.12], [0.21, 2.06, 32.48], [1.84, 4.47, 31.85], [-1.42, 8.24, 31.09], [3.45, 6.3, 30.51], [3.49, 3.3, 30.16], [1.96, 1.28, 29.48], [-1.38, 5.14, 28.94]], "largest_force_eV_per_A": 0.034}, "notes_on_the_results": {"warnings": ["TaAs₂ has few states at its Fermi level, which its faces, strain or doping can therefore move, and it's calculated without spin–orbit coupling."]}, "run_times": ["structure search with the learned potential PET-MAD and D3 (144 atoms): 419 s on 16 vCPUs (AMD EPYC).", "r²SCAN+rVV10 potentials and edges of a bulk crystal in our DFT code (32 atoms): 26 s on 16 vCPUs (AMD EPYC).", "HSE06 band edges of a bulk crystal in our DFT code (32 atoms): 62 s on 60 vCPUs (AMD EPYC).", "r²SCAN+rVV10 relaxation of a slab in our DFT code, 2 runs (96 to 144 atoms): 395 to 5,092 s each on 16 vCPUs (AMD EPYC, Intel Xeon).", "r²SCAN+rVV10 single point of a slab in our DFT code (144 atoms): 3,750 s on 60 vCPUs (Intel Xeon).", "r²SCAN+rVV10 single point of a slab in our DFT code (96 atoms): 1,862 s on 16 vCPUs (Intel Xeon).", "r²SCAN+rVV10 relaxation of a slab in our DFT code (48 atoms): 117 s on 16 vCPUs (Intel Xeon).", "r²SCAN+rVV10 single point of a slab in our DFT code (48 atoms): 184 s on 16 vCPUs (Intel Xeon)."]}